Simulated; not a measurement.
{"property": "nucleation of a metal on a surface: a small cluster, flat against heaped", "metal": "Mo", "atoms": 2, "substrate": "α-cristobalite SiO₂(101) with 4.9 Cl per nm²", "series": ["Mo clusters on α-cristobalite SiO₂(101) with 4.9 Cl per nm², by the number of atoms", "Clusters of 2 atoms on α-cristobalite SiO₂(101) with 4.9 Cl per nm², by the metal", "Clusters of 2 Mo atoms, by the substrate"], "slab": "The slab was cut from the bulk crystal, with two sheets of tetrahedra. Its lowest layers are held at the bulk's places, and their cut bonds are capped with H. Its top was annealed with the learned potential PET-MAD-S 1.6, and r²SCAN+rVV10 then chose among several forms. Its cell has 104 atoms.", "method": "Plane-wave PAW DFT, with a dipole correction, a 2×2 k-mesh and 0.03 eV of Gaussian smearing, from which the energies are extrapolated to none. r²SCAN+rVV10 (cutoff 570 eV) chose the structures. PBEsol (510 eV) and rev-vdW-DF2 (510 eV) relaxed those again wherever they give a value, with no wider search. All are on r²SCAN+rVV10's lattice. HSE06+D3(BJ) (510 eV) gives single points on r²SCAN+rVV10's structures. In the DFT code each final energy had a search for lower electronic states with collinear spins, which doesn't try every magnetic order. There is no spin–orbit, zero-point or thermal term, and no vibrations were calculated. The free atom is in each method's lowest state, which needn't be the real atom's.", "search": "The learned potentials PET-MAD-S v1.6.0 and PET-OMat-S v1.0.0 (with D3) and a third one relaxed 350 random, grown and altered starts, and any that split or came within 4.3 Å of its periodic image was dropped. r²SCAN+rVV10 at 450 eV on a 1×1 k-mesh shifted off Γ began to relax 19 of their low structures, and went on with 9, of which 5 had the full settings. A potential also chose some of the relaxations' steps, but every structure here ends on DFT's own forces (at most 0.06 eV/Å, or 0.08 in the other relaxed methods).", "definitions": "A cluster is heaped if an atom sits on top of others, or stands over 1.2 Å above one and clearly further from the slab, so an upright one counts. Any other is called flat, and can be tilted, puckered or even three-dimensional. Either may be a saddle. One under which a bond of the slab has parted counts apart, as reacted. Reactions, alloying and defects weren't searched for. But for their difference, the energies are of the lower of flat and heaped, and a positive binding is a gain.", "known_errors": "This method missed our own marks against measurements. In r²SCAN+rVV10, dimers' binding on metals had a median error of 47% (0.09 eV; always guessing the measured median gives 34%), too strong in 6 of 14, with the right sign in 10 of 11 changes over 0.1 eV. Lone atoms' binding, nearly all on metals, had a median error of 26% (0.53 eV; always guessing the measured median gives 15%), too strong in 21 of 26, with the right sign in 48 of 62 changes over 0.1 eV. Whether the flat cluster of six is the lower gave the observed wetting in 50 of 59 pairs, and wrongly said 'wets' in 9 and 'does not wet' in 0, while guessing that metals alone are wetted gets 50. No nitride, silica or passivated face was among these. A search of twice the effort from another seed, on 25 random pairs of this sort, ended over 0.1 eV lower for 8 of 129 structures and as much higher for 1 (by at most 1.2 eV, or 11% of that one's binding against free atoms). It found 6 forms that the first hadn't, and missed 3. With a denser mesh (and a metal one layer thicker) or a wider sheet, the binding per atom of 12 clusters of four against free atoms moved by at most 0.09 eV (2%). Heaped less flat moved by at most 0.11 eV (10% of its mean size), but for one case whose new search missed the lowest heap, by 2.0 eV.", "doubts": ["Some of these results are doubtful; see the notes after them."], "energies_eV": {"heaped less flat, for the whole cluster (positive if flat is lower)": {"r²SCAN+rVV10": 0.06, "PBEsol": 0.01, "rev-vdW-DF2": 0.04, "HSE06+D3(BJ)": 0.06}, "binding per atom, against lone adatoms": {"r²SCAN+rVV10": 1.26, "PBEsol": 2.32, "rev-vdW-DF2": 2.15, "HSE06+D3(BJ)": 1.1}, "binding of the last atom, against a lone adatom": {"r²SCAN+rVV10": 2.52, "PBEsol": 4.63, "rev-vdW-DF2": 4.31, "HSE06+D3(BJ)": 2.2}, "energy per atom over the bulk metal": {"r²SCAN+rVV10": 4.49, "PBEsol": 4.7, "rev-vdW-DF2": 4.37}, "binding per atom, against free atoms": {"r²SCAN+rVV10": 1.5, "PBEsol": 2.42, "rev-vdW-DF2": 2.39, "HSE06+D3(BJ)": 1.49}}, "agreement_on_the_sign": {"heaped less flat, for the whole cluster (positive if flat is lower)": "too close to tell, as a value is within 0.05 eV of zero", "binding per atom, against lone adatoms": "all 4 methods agree"}, "reacted_over_the_lowest_intact_in_r²SCAN+rVV10_eV": -3.39, "structures_in_r²SCAN+rVV10": {"surface_cell_ang": [[12.86, 0.0], [-2.05, 12.69]], "flat": {"shape": "a line", "raised_atoms": 0, "distances_between_neighbours_ang": [2.01], "each_atom's_nearest_in_the_slab_ang": ["Cl 3.08", "Cl 3.02"], "heights_over_the_clean_slab's_highest_atom_but_H_ang": [1.07, 1.51], "largest_move_of_a_slab_atom_but_H_ang": 0.18, "bader_charge_e": 0.11, "atoms'_Hirshfeld_moments_muB": [-2.5, 2.6], "moment_of_the_cell_muB": 0.0, "highest_filled_and_lowest_empty_level_on_the_mesh_from_the_vacuum_eV": [-4.34, -2.18], "binding_within_the_cluster_lifted_off_and_frozen_eV": 2.59, "binding_of_that_frozen_cluster_to_the_slab_eV": 0.41, "distance_to_its_periodic_image_ang": 11.0, "atoms_from_its_middle_ang": ["Mo -0.46 0.86 -0.22", "Mo 0.46 -0.86 0.22"], "nearest_slab_atoms_ang": ["Cl -0.35 -3.34 -1.31", "Cl 1.39 2.75 -1.80"]}, "heaped": {"shape": "a line", "raised_atoms": 1, "distances_between_neighbours_ang": [2.01], "each_atom's_nearest_in_the_slab_ang": ["Cl 4.39", "Cl 3.20, Cl 3.46, O 3.61"], "heights_over_the_clean_slab's_highest_atom_but_H_ang": [3.02, 1.07], "largest_move_of_a_slab_atom_but_H_ang": 0.02, "bader_charge_e": 0.08, "atoms'_Hirshfeld_moments_muB": [2.7, -2.5], "moment_of_the_cell_muB": 0.0, "highest_filled_and_lowest_empty_level_on_the_mesh_from_the_vacuum_eV": [-4.29, -2.15], "binding_within_the_cluster_lifted_off_and_frozen_eV": 2.59, "binding_of_that_frozen_cluster_to_the_slab_eV": 0.35, "distance_to_its_periodic_image_ang": 12.6, "atoms_from_its_middle_ang": ["Mo 0.06 0.24 0.97", "Mo -0.06 -0.24 -0.97"], "nearest_slab_atoms_ang": ["Cl -3.07 -0.31 -2.05", "Cl 0.63 -3.46 -2.03", "O -1.49 1.29 -3.91"]}, "reacted": {"shape": "a line", "distances_between_neighbours_ang": [2.13], "each_atom's_nearest_in_the_slab_ang": ["Cl 2.30, Si 2.45", "Cl 2.30, O 2.37, Si 2.52"], "heights_over_the_clean_slab's_highest_atom_but_H_ang": [0.09, -0.42], "slab_bonds_parted": {"Cl–Si": 2}, "largest_move_of_a_slab_atom_but_H_ang": 1.91, "bader_charge_e": 1.6, "atoms'_Hirshfeld_moments_muB": [-0.9, 0.9], "moment_of_the_cell_muB": 0.0, "highest_filled_and_lowest_empty_level_on_the_mesh_from_the_vacuum_eV": [-5.83, -3.9], "distance_to_its_periodic_image_ang": 11.2, "atoms_from_its_middle_ang": ["Mo 0.86 -0.57 0.26", "Mo -0.86 0.57 -0.26"], "nearest_slab_atoms_ang": ["Cl 1.47 0.82 1.98", "Cl -2.41 -0.06 1.33", "O 0.25 1.64 -2.06", "Si 1.66 0.75 -1.65", "Si -1.91 -0.71 -2.16", "Cl 1.43 -3.13 -0.35", "Cl -2.12 3.23 0.04", "Si -0.81 1.70 -3.31", "O -1.60 0.30 -3.45"]}}, "states_in_HSE06+D3(BJ)": {"flat": {"moment_of_the_cell_muB": 0.0, "highest_filled_and_lowest_empty_level_on_the_mesh_from_the_vacuum_eV": [-4.37, -1.91]}, "heaped": {"moment_of_the_cell_muB": 0.0, "highest_filled_and_lowest_empty_level_on_the_mesh_from_the_vacuum_eV": [-4.36, -1.95]}, "clean slab": {"band_edges_from_the_vacuum_on_a_2x2_mesh_through_Gamma_eV": [-9.26, -1.52]}, "D3's_part_of_heaped_less_flat_which_can_jump_with_coordination_eV": 0.14}, "lone_adatom": {"binding_against_the_free_atom_eV": {"r²SCAN+rVV10": 0.24, "PBEsol": 0.11, "rev-vdW-DF2": 0.24, "HSE06+D3(BJ)": 0.4}, "in_r²SCAN+rVV10": {"each_atom's_nearest_in_the_slab_ang": ["Cl 3.55"], "heights_over_the_clean_slab's_highest_atom_but_H_ang": [1.04], "largest_move_of_a_slab_atom_but_H_ang": 0.08, "bader_charge_e": 0.09, "atoms'_Hirshfeld_moments_muB": [5.7], "moment_of_the_cell_muB": 6.0, "highest_filled_and_lowest_empty_level_on_the_mesh_from_the_vacuum_eV": [-4.47, -1.97]}}, "free_atom's_unpaired_electrons": {"r²SCAN+rVV10": 6.0, "PBEsol": 6.0, "rev-vdW-DF2": 6.0, "HSE06+D3(BJ)": 6.0}, "bulk_metal_cohesive_energy_eV": {"r²SCAN+rVV10": 5.99, "PBEsol": 7.12, "rev-vdW-DF2": 6.76}, "clean_slab_in_r²SCAN+rVV10": {"band_edges_from_the_vacuum_on_a_2x2_mesh_through_Gamma_eV": [-8.56, -1.8]}, "notes_on_the_results": {"doubts": ["With 1 and 2 Mo a reacted structure lies lower in r²SCAN+rVV10, so the intact ones that the energies use are only metastable."]}, "run_times": ["relaxations with a learned potential, and not DFT, 6 runs (105 to 106 atoms): 1 to 8 s each on one shared H100.", "search for a cluster's structures on the learned potential PET-MAD-S v1.6.0, 2 runs (105 to 106 atoms): 441 to 540 s each on 8 vCPUs (AMD EPYC, Intel Xeon).", "search for a cluster's structures on the learned potential PET-OMat-S v1.0.0, 2 runs (105 to 106 atoms): 199 to 492 s each on 8 vCPUs (Intel Xeon).", "r²SCAN+rVV10 points of a first look at a cluster, in the DFT code, 13 runs (105 to 106 atoms): 250 to 554 s each on 8 vCPUs (AMD EPYC 9755, Intel Xeon).", "r²SCAN+rVV10 points of a first look at a cluster (first steps chosen on PET-MAD-S v1.6.0, corrected to them), in the DFT code, 6 runs (105 to 106 atoms): 225 to 980 s each on 8 vCPUs (AMD EPYC 9755, Intel Xeon).", "r²SCAN+rVV10 points of a first look at a cluster (first steps chosen on PET-OMat-S v1.0.0, corrected to them), in the DFT code, 11 runs (105 to 106 atoms): 276 to 480 s each on 8 vCPUs (AMD EPYC 9755, Intel Xeon).", "r²SCAN+rVV10 points that relax a cluster, in the DFT code, 9 runs (105 to 106 atoms): 273 to 755 s each on 8 vCPUs (AMD EPYC 9755, Intel Xeon).", "r²SCAN+rVV10 points that relax a cluster (first steps chosen on PET-MAD-S v1.6.0, corrected to them), in the DFT code, 3 runs (106 atoms): 329 to 481 s each on 8 vCPUs (AMD EPYC 9755).", "r²SCAN+rVV10 points that relax a cluster, with the search for lower states, in the DFT code, 7 runs (105 to 106 atoms): 241 to 641 s each on 16 vCPUs (AMD EPYC, Intel Xeon, Intel Xeon 6975P-C).", "r²SCAN+rVV10 points that relax a cluster, with the search for lower states (first steps chosen on PET-MAD-S v1.6.0, corrected to them), in the DFT code (106 atoms): 447 s on 16 vCPUs (Intel Xeon).", "PBEsol points that relax a cluster, with the search for lower states, in the DFT code, 3 runs (105 to 106 atoms): 100 to 392 s each on 16 vCPUs (AMD EPYC, Intel Xeon 6975P-C).", "rev-vdW-DF2 points that relax a cluster, with the search for lower states, in the DFT code, 3 runs (105 to 106 atoms): 144 to 1,245 s each on 16 vCPUs (AMD EPYC).", "HSE06+D3(BJ) single point of a cluster on its slab, with the search for lower states, in the DFT code, 3 runs (105 to 106 atoms): 1,922 to 2,691 s each on 32 vCPUs (AMD EPYC 9755, Intel Xeon).", "r²SCAN+rVV10 single points of a cluster lifted off its slab, with the search for lower states, in the DFT code, 2 runs (2 atoms): 166 to 169 s each on 8 vCPUs (AMD EPYC 9755).", "r²SCAN+rVV10 relaxation of a clean slab (104 atoms): 277 s on 16 vCPUs (AMD EPYC).", "test of whether clusters break a slab's bonds, on the learned potential PET-MAD-S v1.6.0 (108 atoms): 327 s on 4 vCPUs (AMD EPYC).", "test of whether clusters break a slab's bonds, on the learned potential PET-OMat-S v1.0.0 (108 atoms): 225 s on 4 vCPUs (AMD EPYC).", "drawing of a cluster's random starts, 14 runs (105 to 110 atoms): 2 to 4 s each on 4 vCPUs (AMD EPYC, Intel Xeon).", "r²SCAN+rVV10 points that relax a cluster (first steps chosen on PET-OMat-S v1.0.0, corrected to them), in the DFT code, 2 runs (105 atoms): 524 to 601 s each on 8 vCPUs (AMD EPYC 9755, Intel Xeon).", "PBEsol relaxation of a clean slab, 2 runs (104 atoms): 86 to 239 s each on 16 vCPUs (AMD EPYC 9755, Intel Xeon 6975P-C).", "rev-vdW-DF2 relaxation of a clean slab, 2 runs (104 atoms): 60 to 262 s each on 16 vCPUs (AMD EPYC, Intel Xeon 6975P-C).", "r²SCAN+rVV10 single point of a clean slab, with the search for lower states, in the DFT code (104 atoms): 263 s on 16 vCPUs (Intel Xeon 6975P-C).", "r²SCAN+rVV10 states of a free atom in the DFT code (1 atoms): 34 s on 8 vCPUs (AMD EPYC).", "r²SCAN+rVV10 relaxation of a bulk metal in the DFT code (1 atoms): 11 s on 8 vCPUs (AMD EPYC).", "r²SCAN+rVV10 single point of a clean slab, for its band edges, in the DFT code (104 atoms): 12 s on 32 vCPUs (AMD EPYC).", "PBEsol single point of a clean slab, with the search for lower states, in the DFT code (104 atoms): 112 s on 16 vCPUs (Intel Xeon).", "PBEsol states of a free atom in the DFT code (1 atoms): 13 s on 8 vCPUs (AMD EPYC).", "PBEsol relaxation of a bulk metal in the DFT code (1 atoms): 8 s on 8 vCPUs (AMD EPYC).", "rev-vdW-DF2 single point of a clean slab, with the search for lower states, in the DFT code (104 atoms): 157 s on 16 vCPUs (AMD EPYC 9755).", "rev-vdW-DF2 states of a free atom in the DFT code (1 atoms): 24 s on 8 vCPUs (AMD EPYC).", "rev-vdW-DF2 relaxation of a bulk metal in the DFT code (1 atoms): 8 s on 8 vCPUs (AMD EPYC).", "HSE06+D3(BJ) single point of a clean slab, with the search for lower states, in the DFT code (104 atoms): 1,177 s on 32 vCPUs (AMD EPYC 9755).", "HSE06+D3(BJ) states of a free atom in the DFT code (1 atoms): 25 s on 8 vCPUs (AMD EPYC).", "HSE06+D3(BJ) single point of a clean slab, for its band edges, in the DFT code (104 atoms): 167 s on 32 vCPUs (AMD EPYC 9755)."]}